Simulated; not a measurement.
{"formula": "Ni15ZnSi4", "space_group": "P4/mmm", "property": "Bader charges", "method": {"name": "r²SCAN, with Bader's analysis of the density", "program": "our DFT code", "known_error": "In our tests on over 100 crystals, our DFT code's and VASP's mean charges of an element differed by 0.01 e in the median, and by about 0.3 e at most, in perchlorates, where our DFT code's match a calculation with all the electrons."}, "notes": ["A Bader charge is not an oxidation state: in a salt it's usually smaller, and in an alloy it also counts how the atoms share the space.", "Our own script averages the atoms' charges, and gives any maximum of the density on a bond between two like atoms of a non-metal or metalloid to those atoms.", "Electrons between the atoms, as in an electride, count as an atom's unless the density has a maximum there.", "The remaining notes are on the crystal's structure and ground state.", "r²SCAN can give a metal moments that are too large, or that the real one lacks, and can choose the wrong order."], "caution": "The crystal's structure or ground state is in some doubt; see the notes after the results.", "values": {"mean_charges_e": {"Ni": -0.14, "Zn": 0.32, "Si": 0.46}, "mean_basin_volumes_Å3": {"Ni": 10.5, "Zn": 10.3, "Si": 10.7}}, "structure": {"cell": {"a": 3.478, "c": 17.408}, "sites": [["Ni", "1a", 0, 0, 0], ["Ni", "2e", 0, 0.5, 0.5], ["Ni", "2g", 0, 0, 0.2035], ["Ni", "2g", 0, 0, 0.401], ["Ni", "4i", 0, 0.5, 0.1044], ["Ni", "4i", 0, 0.5, 0.3016], ["Zn", "1c", 0.5, 0.5, 0], ["Si", "2h", 0.5, 0.5, 0.2003], ["Si", "2h", 0.5, 0.5, 0.4005]], "relaxed_in": "r²SCAN", "starting_structure": "a guess, made by putting other elements into another crystal's structure, and relaxing or resizing it with learned potentials"}, "ground_state": {"method": "r²SCAN", "program": "our DFT code", "energy_above_hull_meV_per_atom": 5, "magnetic_order": "ferromagnetic", "kind_of_order_is_decided_in_this_method": false}, "notes_on_the_results": {"notes": ["The remaining notes are on the crystal's structure and ground state.", "The magnetic order is undecided, since the lowest states are too close to rank with confidence."]}, "run_times": {"this_property": ["Our DFT code, r²SCAN single point with Bader charges (20 atoms, 1,024 k-points, spin-polarised): 6.0 min on 16 vCPUs (Intel Xeon)."]}}